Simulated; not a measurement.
{"formula": "Sc5Fe2Te2", "space_group": "Cmcm", "property": "altermagnetism and spin splitting", "method": {"name": "r²SCAN", "program": "dft", "known_error": "Its classing of a given order agreed with a second analysis for all 137 antiferromagnets in our tests, so it is as sure as the calculated order and structure."}, "notes": ["The values leave out spin–orbit coupling.", "The remaining notes are on the crystal's structure and ground state.", "r²SCAN can give a metal moments that are too large, or that the real one lacks, and can choose the wrong order."], "caution": "The crystal's structure or ground state is in some doubt; see the notes after the results.", "structure": {"cell": {"a": 3.788, "b": 14.229, "c": 14.288}, "sites": [["Sc", "4c", 0, 0.1117, 0.25], ["Sc", "8f", 0, 0.2416, 0.6307], ["Sc", "8f", 0, 0.471, 0.1235], ["Fe", "4c", 0, 0.326, 0.25], ["Fe", "4c", 0, 0.9142, 0.25], ["Te", "8f", 0, 0.1211, 0.0395]], "relaxed_in": "r²SCAN", "starting_structure": "a guess, made by putting other elements into another crystal's structure, and relaxing or resizing it with learned potentials"}, "values": {"is_altermagnet": false, "largest_spin_moment_within_a_sphere_μB": 2.12}, "ground_state": {"method": "r²SCAN", "program": "dft", "energy_above_hull_meV_per_atom": 63, "magnetic_order": "antiferromagnetic", "kind_of_order_is_decided_in_this_method": false}, "notes_on_the_results": {"notes": ["In the calculated order, spins are parallel out to 5.82 Å, and opposed in all of the Fe1–Fe2 pairs at 5.86 Å and in all at 6.98 Å. An element's sites are numbered as they come in the structure. The real crystal's pattern can be another.", "It isn't an altermagnet, since a translation takes one spin's atoms to the other's, which makes the two spins' bands the same at every k-point. None of the orders that were searched is one.", "The remaining notes are on the crystal's structure and ground state.", "The magnetic order is undecided, since the lowest states are too close to rank with confidence."]}}